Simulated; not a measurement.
{"formula": "CaBi4Si3O13", "space_group": "P6_3", "property": "elastic stiffness", "method": {"name": "r²SCAN, from the stresses under strains of about 1% with the atoms relaxed, at 0 K", "program": "dft", "known_error": "In our tests of r²SCAN on semiconductors and insulators without moments, the bulk modulus was typically 6% from the measured one (167 crystals), and the shear modulus 4%, mostly too high (57)."}, "notes": ["The constants are the independent ones, in Voigt's notation, with x along a and y in the plane of a and b.", "The first three moduli are a polycrystal's, as Hill's means of Reuss's and Voigt's bounds, and they give the sound speeds and the Debye temperature. The hydrostatic bulk modulus is a single crystal's, in the limit of zero pressure. The minimum conductivity is Cahill's estimate of what vibrations alone would carry in the same solid fully disordered, at high temperature, and isn't the crystal's.", "An elastically stable crystal can still have unstable vibrations.", "The values leave out spin–orbit coupling.", "The remaining notes are on the crystal's structure and ground state.", "With spin–orbit coupling a gap in r²SCAN is usually too narrow, so it needn't be nearer the real one than the gap without."], "caution": "The crystal's structure or ground state is in some doubt; see the notes after the results.", "structure": {"cell": {"a": 9.638, "c": 7.073}, "sites": [["Ca", "2b", "1/3", "2/3", -0.0031], ["Bi", "2b", "1/3", "2/3", 0.4762], ["Bi", "6c", 0.0167, 0.2409, 0.7284], ["Si", "6c", 0.0259, 0.6194, 0.7608], ["O", "2a", 0, 0, 0.1712], ["O", "6c", 0.0759, 0.7428, 0.9411], ["O", "6c", 0.0928, 0.7469, 0.5828], ["O", "6c", 0.1272, 0.5265, 0.7651], ["O", "6c", 0.1649, 0.5032, 0.2512]], "relaxed_in": "r²SCAN", "starting_structure": "a guess, made by putting other elements into another crystal's structure, and relaxing or resizing it with learned potentials"}, "values": {"bulk_modulus_GPa": 82.7, "shear_modulus_GPa": 46.0, "young_modulus_GPa": 116, "poisson_ratio": 0.27, "elastically_stable": true, "elastic_constants_GPa": {"C11": 159, "C12": 44.4, "C13": 49.2, "C33": 142, "C44": 36.2}, "density_g_per_cm3": 6.82, "hydrostatic_bulk_modulus_GPa": 82.7, "bulk_modulus_bounds_GPa": [82.7, 82.7], "shear_modulus_bounds_GPa": [45.0, 47.0], "universal_anisotropy_index": 0.22, "bulk_over_shear_modulus": 1.8, "young_moduli_along_x_y_z_GPa": [136, 136, 118], "linear_compressibilities_along_x_y_z_per_TPa": [3.87, 3.87, 4.36], "longitudinal_sound_speed_km_per_s": 4.6, "transverse_sound_speed_km_per_s": 2.6, "mean_sound_speed_km_per_s": 2.89, "debye_temperature_K": 361, "minimum_lattice_thermal_conductivity_W_per_m_K": 0.96}, "ground_state": {"method": "r²SCAN", "program": "dft", "energy_above_hull_meV_per_atom": 9, "magnetic_order": "none"}, "notes_on_the_results": {"notes": ["The remaining notes are on the crystal's structure and ground state.", "The ground state's band edges weren't searched for again with spin–orbit coupling, so its gap with that may be too wide.", "Without spin–orbit coupling, a wide gap in r²SCAN of an oxide of Bi is typically within about 10% of the measured edge of absorption."]}, "run_times": {"this_property": ["r²SCAN relaxation in a fixed cell for the elastic constants, 5 runs (42 atoms, 36 k-points): from 49 s (8 steps) to 80 s (7 steps) on 16 vCPUs, summing to 5.3 min."]}}